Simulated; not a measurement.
{"property": "nucleation of a metal on a surface: a small cluster, flat against heaped", "metal": "In", "atoms": 5, "substrate": "bare GaAs(110)", "series": ["In clusters on bare GaAs(110), by the number of atoms", "Clusters of 5 atoms on bare GaAs(110), by the metal", "Clusters of 5 In atoms, by the substrate"], "slab": "The slab was cut from the bulk crystal, with 5 atomic layers and a bare, relaxed back. The lowest 2 are held. Its cell has 60 atoms.", "method": "Plane-wave PAW DFT, with a dipole correction, a 2×2 k-mesh shifted off Γ and 0.03 eV of Gaussian smearing, from which the energies are extrapolated to none. r²SCAN+rVV10 (cutoff 450 eV) chose the structures. PBEsol (420 eV) and rev-vdW-DF2 (420 eV) relaxed those again wherever they give a value, with no wider search. All are on r²SCAN+rVV10's lattice. In the DFT code each final energy had a search for lower electronic states with collinear spins, which doesn't try every magnetic order. There is no spin–orbit, zero-point or thermal term, and no vibrations were calculated. The free atom is in each method's lowest state, which needn't be the real atom's.", "search": "The learned potentials PET-MAD-S v1.6.0 and PET-OMat-S v1.0.0 (with D3) and a third one relaxed 510 random, grown and altered starts, and any that split or came within 4.3 Å of its periodic image was dropped. r²SCAN+rVV10 at 450 eV on a 1×1 k-mesh shifted off Γ began to relax 21 of their low structures, and went on with 5, of which 4 had the full settings. A potential also chose some of the relaxations' steps, but every structure here ends on DFT's own forces (at most 0.06 eV/Å, or 0.08 in the other relaxed methods).", "definitions": "A cluster is heaped if an atom sits on top of others, or stands over 1.2 Å above one and clearly further from the slab, so an upright one counts. Any other is called flat, and can be tilted, puckered or even three-dimensional. Either may be a saddle. One under which a bond of the slab has parted counts apart, as reacted. Reactions, alloying and defects weren't searched for. But for their difference, the energies are of the lower of flat and heaped, and a positive binding is a gain.", "known_errors": "This method missed our own marks against measurements. In r²SCAN+rVV10, dimers' binding on metals had a median error of 47% (0.09 eV; always guessing the measured median gives 34%), too strong in 6 of 14, with the right sign in 10 of 11 changes over 0.1 eV. Lone atoms' binding, nearly all on metals, had a median error of 26% (0.53 eV; always guessing the measured median gives 15%), too strong in 21 of 26, with the right sign in 48 of 62 changes over 0.1 eV. Whether the flat cluster of six is the lower gave the observed wetting in 50 of 59 pairs, and wrongly said 'wets' in 9 and 'does not wet' in 0, while guessing that metals alone are wetted gets 50. No nitride, silica or passivated face was among these. A search of twice the effort from another seed, on 25 random pairs of this sort, ended over 0.1 eV lower for 8 of 129 structures and as much higher for 1 (by at most 1.2 eV, or 11% of that one's binding against free atoms). It found 6 forms that the first hadn't, and missed 3. With a denser mesh (and a metal one layer thicker) or a wider sheet, the binding per atom of 12 clusters of four against free atoms moved by at most 0.09 eV (2%). Heaped less flat moved by at most 0.11 eV (10% of its mean size), but for one case whose new search missed the lowest heap, by 2.0 eV.", "doubts": ["Some of these results are doubtful; see the notes after them."], "note": "Its flat form's atoms differ in height by 1.7 Å, so that form isn't a level layer.", "energies_eV": {"heaped less flat, for the whole cluster (positive if flat is lower)": {"r²SCAN+rVV10": -0.29, "PBEsol": -0.23, "rev-vdW-DF2": -0.12}, "binding per atom, against lone adatoms": {"r²SCAN+rVV10": 0.34, "PBEsol": 0.37, "rev-vdW-DF2": 0.29}, "binding of the last atom, against a lone adatom": {"r²SCAN+rVV10": 0.57, "PBEsol": 0.54, "rev-vdW-DF2": 0.35}, "binding per atom, against free atoms": {"r²SCAN+rVV10": 2.41, "PBEsol": 2.44, "rev-vdW-DF2": 2.2}, "binding against two clusters, of 3 and 2 atoms": {"r²SCAN+rVV10": 0.76, "PBEsol": 0.65, "rev-vdW-DF2": 0.54}}, "agreement_on_the_sign": {"heaped less flat, for the whole cluster (positive if flat is lower)": "all 3 methods agree", "binding per atom, against lone adatoms": "all 3 methods agree"}, "structures_in_r²SCAN+rVV10": {"surface_cell_ang": [[11.98, 0.0], [0.0, 11.3]], "flat": {"shape": "three-dimensional", "raised_atoms": 0, "distances_between_neighbours_ang": [3.04, 3.06, 3.1, 3.13, 3.44, 3.86], "each_atom's_nearest_in_the_slab_ang": ["Ga 2.84, As 2.86, Ga 3.02", "As 3.00", "Ga 2.95", "Ga 2.79, As 2.89, As 3.10", "As 2.84, Ga 2.84, Ga 3.22"], "heights_over_the_clean_slab's_highest_atom_but_H_ang": [1.06, 2.77, 2.61, 1.44, 1.22], "largest_move_of_a_slab_atom_but_H_ang": 0.81, "bader_charge_e": 1.38, "atoms'_Hirshfeld_moments_muB": [0.1, 0.1, 0.2, 0.0, 0.2], "moment_of_the_cell_muB": 1.0, "highest_filled_and_lowest_empty_level_on_the_mesh_from_the_vacuum_eV": [-4.37, -3.94], "binding_within_the_cluster_lifted_off_and_frozen_eV": 5.94, "binding_of_that_frozen_cluster_to_the_slab_eV": 5.82, "distance_to_its_periodic_image_ang": 6.9, "atoms_from_its_middle_ang": ["In -1.80 -1.92 -0.76", "In -1.91 1.54 0.95", "In 0.47 -0.44 0.79", "In 0.52 2.79 -0.38", "In 2.72 -1.97 -0.60"], "nearest_slab_atoms_ang": ["Ga 0.47 5.15 -1.87", "As 2.39 -4.48 -1.90", "Ga 4.39 -0.22 -2.09", "Ga -3.62 -0.24 -2.16", "As -1.51 -4.53 -1.88", "As 2.31 1.18 -1.97", "Ga 0.39 -0.39 -2.16", "As -1.55 1.15 -2.00"]}, "heaped": {"shape": "three-dimensional", "raised_atoms": 1, "distances_between_neighbours_ang": [2.89, 2.89, 2.94, 2.95, 3.63, 3.69], "each_atom's_nearest_in_the_slab_ang": ["Ga 2.72, As 2.86", "Ga 2.75, As 2.92, As 2.95", "Ga 2.95, As 3.36", "Ga 2.72, As 2.86", "Ga 3.67"], "heights_over_the_clean_slab's_highest_atom_but_H_ang": [1.24, 1.14, 2.54, 1.24, 2.68], "largest_move_of_a_slab_atom_but_H_ang": 0.59, "bader_charge_e": 1.28, "atoms'_Hirshfeld_moments_muB": [0.0, 0.2, 0.2, 0.0, 0.1], "moment_of_the_cell_muB": 1.0, "highest_filled_and_lowest_empty_level_on_the_mesh_from_the_vacuum_eV": [-4.38, -3.95], "binding_within_the_cluster_lifted_off_and_frozen_eV": 5.98, "binding_of_that_frozen_cluster_to_the_slab_eV": 6.06, "distance_to_its_periodic_image_ang": 6.0, "atoms_from_its_middle_ang": ["In 2.44 -1.36 -0.53", "In 0.03 3.62 -0.63", "In -0.05 1.03 0.77", "In -2.43 -1.37 -0.53", "In 0.01 -1.92 0.91"], "nearest_slab_atoms_ang": ["Ga -4.00 0.35 -1.94", "Ga 4.02 0.36 -1.94", "Ga 0.01 5.99 -2.01", "As -2.01 -3.86 -1.87", "As 2.03 -3.85 -1.87", "As 1.93 1.81 -1.93", "Ga 0.01 0.23 -2.07", "As -1.91 1.80 -1.92"]}}, "lone_adatom": {"binding_against_the_free_atom_eV": {"r²SCAN+rVV10": 2.07, "PBEsol": 2.08, "rev-vdW-DF2": 1.91}, "in_r²SCAN+rVV10": {"each_atom's_nearest_in_the_slab_ang": ["Ga 2.87, As 3.09, As 3.11"], "heights_over_the_clean_slab's_highest_atom_but_H_ang": [1.41], "largest_move_of_a_slab_atom_but_H_ang": 0.46, "bader_charge_e": 0.41, "atoms'_Hirshfeld_moments_muB": [0.4], "moment_of_the_cell_muB": 1.0, "highest_filled_and_lowest_empty_level_on_the_mesh_from_the_vacuum_eV": [-4.45, -3.71]}}, "free_atom's_unpaired_electrons": {"r²SCAN+rVV10": 1.0, "PBEsol": 1.0, "rev-vdW-DF2": 1.0, "HSE06+D3(BJ)": 1.0}, "clean_slab_in_r²SCAN+rVV10": {"band_edges_from_the_vacuum_on_a_2x2_mesh_through_Gamma_eV": [-5.17, -4.16]}, "other_runs": "Those of the lone adatom, the clean slab and the other references are in this pair's record of two atoms, and each smaller cluster's in its own.", "notes_on_the_results": {"doubts": ["With 5 In a learned potential gave a lower structure that came too near its periodic image, such as an endless chain, so a larger cell may hold a lower and longer shape.", "The program questioned the state or energy of the lone adatom in HSE06+D3(BJ) (dispersion_reference_change), the flat cluster in r²SCAN+rVV10 (unconfirmed_state) and the flat cluster in PBEsol (unconfirmed_state)."]}, "run_times": ["relaxations with a learned potential, and not DFT, 5 runs (65 atoms): 1 to 19 s each on one shared H100.", "search for a cluster's structures on the learned potential PET-MAD-S v1.6.0 (65 atoms): 570 s on 8 vCPUs (AMD EPYC).", "search for a cluster's structures on the learned potential PET-OMat-S v1.0.0 (65 atoms): 273 s on 8 vCPUs (AMD EPYC).", "r²SCAN+rVV10 points of a first look at a cluster, in the DFT code, 10 runs (65 atoms): 94 to 226 s each on 8 vCPUs (AMD EPYC, Intel Xeon).", "r²SCAN+rVV10 points of a first look at a cluster (first steps chosen on PET-MAD-S v1.6.0, corrected to them), in the DFT code, 7 runs (65 atoms): 114 to 618 s each on 8 vCPUs (AMD EPYC, Intel Xeon).", "r²SCAN+rVV10 points of a first look at a cluster (first steps chosen on PET-OMat-S v1.0.0, corrected to them), in the DFT code, 4 runs (65 atoms): 136 to 458 s each on 8 vCPUs (AMD EPYC, Intel Xeon).", "r²SCAN+rVV10 points that relax a cluster (first steps chosen on PET-MAD-S v1.6.0, corrected to them), in the DFT code, 2 runs (65 atoms): 58 to 464 s each on 8 vCPUs (AMD EPYC, Intel Xeon).", "r²SCAN+rVV10 points that relax a cluster (first steps chosen on PET-OMat-S v1.0.0, corrected to them), in the DFT code, 2 runs (65 atoms): 167 to 325 s each on 8 vCPUs (Intel Xeon).", "r²SCAN+rVV10 points that relax a cluster, with the search for lower states (first steps chosen on PET-MAD-S v1.6.0, corrected to them), in the DFT code, 2 runs (65 atoms): 517 to 1,209 s each on 16 vCPUs (AMD EPYC, Intel Xeon).", "r²SCAN+rVV10 points that relax a cluster, with the search for lower states (first steps chosen on PET-OMat-S v1.0.0, corrected to them), in the DFT code (65 atoms): 331 s on 16 vCPUs (AMD EPYC).", "r²SCAN+rVV10 points that relax a cluster, with the search for lower states, in the DFT code (65 atoms): 704 s on 16 vCPUs (Intel Xeon).", "PBEsol points that relax a cluster, with the search for lower states (first steps chosen on PET-MAD-S v1.6.0, corrected to them), in the DFT code (65 atoms): 359 s on 16 vCPUs (Intel Xeon).", "rev-vdW-DF2 points that relax a cluster, with the search for lower states (first steps chosen on PET-MAD-S v1.6.0, corrected to them), in the DFT code (65 atoms): 927 s on 16 vCPUs (Intel Xeon).", "r²SCAN+rVV10 single points of a cluster lifted off its slab, with the search for lower states, in the DFT code, 2 runs (5 atoms): 125 to 275 s each on 8 vCPUs (AMD EPYC 9755).", "PBEsol points that relax a cluster, with the search for lower states (first steps chosen on PET-OMat-S v1.0.0, corrected to them), in the DFT code (65 atoms): 201 s on 16 vCPUs (AMD EPYC).", "rev-vdW-DF2 points that relax a cluster, with the search for lower states (first steps chosen on PET-OMat-S v1.0.0, corrected to them), in the DFT code (65 atoms): 273 s on 16 vCPUs (AMD EPYC)."]}